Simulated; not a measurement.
{"property": "ideal tensile strength", "host": "BAs", "host_structure": "zinc-blende", "load": "tension along [1 1 1]", "hydrostatic_pressure_GPa": 4, "series": ["The ideal strength of zinc-blende BAs in tension along [1 1 1], by pressure"], "definition": "The crystal is stretched along [1 1 1], which is z, with its atoms and the other five stresses relaxed. The x axis is along [1 -1 0]. The pressure, which is negative in tension, is applied first and kept. Strains are from that state, and stresses are beyond it. The ideal strength is the first peak of the true stress against the engineering strain, along a path that keeps the cell's periodicity and the symmetry that the load leaves. It is an upper bound for a crystal with no defects, and real ones usually fail far below it.", "method": "r²SCAN, PBEsol and RPBE each relaxed the crystal and followed its own path, in VASP 6.6.1 (a patched build), in a cell of 2 atoms with 10,648 k-points and Gaussian smearing of 0.1 eV. All values are from plane waves to 600 eV and the PAW datasets B_GW and As_d. Stresses were corrected for the basis's Pulay stress. An optimiser of ours relaxed whatever the load's symmetry leaves free, until what was left should change the stress by about 1% or 0.02 GPa, though a point, even the peak, can be some 6% high where the crystal is about to give way. The highest point was then nudged, within that symmetry, and relaxed again more tightly. A fall of under 2% or 0.03 GPa isn't counted as a peak. The peak is the highest calculated point, so its strain can be off by half a step, and its stress can be about 2% low. HSE06 is a single point at r²SCAN's peak, on 216 k-points. Its stress is the slope of its energy along that path, with r²SCAN's change to the finer mesh added, so it only estimates its own peak. The runs had no spin, and at the highest stress a start from parallel moments found no lower state. r²SCAN's path was tested near its highest stress, and further back if it was unstable there. The test took the phonons by finite displacements (Phonopy), at the 16 wavevectors of a supercell of 32 atoms with 108 k-points, and long waves in every direction from the elastic constants under that stress. It misses instabilities at other wavevectors, and any that has healed by that strain. Wavevectors are in the conventional cell's reciprocal vectors. Gaps are those on the k-mesh. There is no spin–orbit coupling, zero-point motion or temperature.", "known_errors": "Values of this sort haven't been checked against measurements. In a sample of cases, a finer k-mesh with less smearing moved most peaks by under 1%, but several metals' by up to 7%. Where a curve pauses, the mesh can also decide whether that pause counts as the first peak, and so change the value severalfold. Single points in a second code, our DFT code, on the same structures gave most peak stresses within 2%, and all over 1 GPa within 6%. Where PBEsol's peak was estimated in the same way as HSE06's, as a test, it missed that functional's own by 1% at the median, but by over 10% in a few cases.", "peak_stress_GPa": {"r2SCAN": 32.7, "PBEsol": 33.9, "RPBE": 29.2, "HSE06": 35.2}, "agreement": "The methods span 6 GPa, or 18% of their mean size.", "strain_at_the_peak_percent": {"r2SCAN": 15.0, "PBEsol": 16.6, "RPBE": 15.0}, "how_the_path_ends": {"r2SCAN, PBEsol and RPBE": "The stress passes through a smooth peak."}, "earlier_instability": "In r²SCAN no tested phonon or long wave is clearly unstable at a strain of 15.0%, where the stress is 100% of its highest.", "unstrained_crystal": {"space_group": "F-43m (216)", "conventional_cell_to_which_the_indices_refer": {"r2SCAN": {"a_ang": 4.743}, "PBEsol": {"a_ang": 4.724}, "RPBE": {"a_ang": 4.791}}, "structure_r2SCAN": {"cell_ang": [[-1.677, -0.968, 2.739], [1.677, -0.968, 2.739], [0.0, 1.936, 2.739]], "atoms_ang": ["B 0.000 0.000 0.000", "As 0.000 0.000 2.054"]}}, "path_r2SCAN": {"columns": ["strain_percent", "stress_GPa", "enthalpy_meV_per_atom", "volume_change_percent", "strain_along_x_percent", "strain_along_y_percent", "the_B–As_bond_that_stretches_most_ang", "gap_eV"], "rows": ["0.0 | 0.02 | 0.0 | 0.0 | 0.0 | 0.0 | 2.054 | 1.34", "1.0 | 3.61 | 1.5 | 0.8 | -0.1 | -0.1 | 2.069 | 1.31", "2.5 | 8.66 | 9.2 | 2.0 | -0.3 | -0.3 | 2.094 | 1.25", "5.0 | 16.3 | 35.2 | 4.1 | -0.4 | -0.4 | 2.138 | 1.15", "7.5 | 22.6 | 75.4 | 6.2 | -0.6 | -0.6 | 2.188 | 1.02", "10.0 | 27.5 | 127.1 | 8.4 | -0.7 | -0.7 | 2.245 | 0.93", "12.5 | 31.0 | 187.3 | 10.7 | -0.8 | -0.8 | 2.308 | 0.8", "15.0 | 32.7 | 252.9 | 13.1 | -0.8 | -0.8 | 2.383 | 0.39", "17.5 | 32.3 | 319.5 | 15.5 | -0.9 | -0.9 | 2.467 | 0.21", "20.0 | 28.3 | 381.2 | 17.8 | -0.9 | -0.9 | 2.581 | 0.59"]}, "tests_of_stability_r2SCAN": {"columns": ["strain_percent", "lowest_phonon", "stiffness_of_the_softest_long_wave_GPa"], "rows": ["15.0 | 4.07 THz at q = (0.5, 0.5, 0) | 27.4"]}, "path_PBEsol_strain_percent_and_stress_GPa": "0.0 0.01; 1.0 3.47; 2.5 8.44; 5.0 16.0; 7.5 22.3; 10.0 27.5; 12.5 31.3; 15.0 33.5; 16.6 33.9; 17.5 33.9; 18.8 33.1; 20.0 31.5", "path_RPBE_strain_percent_and_stress_GPa": "0.0 -0.01; 1.0 3.25; 2.5 7.84; 5.0 14.7; 7.5 20.4; 10.0 24.8; 12.5 27.9; 15.0 29.2; 17.5 28.7; 20.0 24.8", "at_the_highest_stress_r2SCAN": {"space_group": "R3m (160)", "stresses_xx_yy_zz_yz_xz_xy_GPa_tension_positive": [0.01, 0.01, 32.7, 0.0, 0.0, 0.0], "bonds_in_the_cell_with_their_lengths_unstrained_and_here_ang": ["1 B–As: 2.05 to 2.38", "3 B–As: 2.05 to 2.07"], "structure": {"cell_ang": [[-1.663, -0.96, 3.149], [1.663, -0.96, 3.149], [0.0, 1.92, 3.149]], "atoms_ang": ["B 0.000 0.000 -0.010", "As 0.000 0.000 2.372"]}}, "gaps_there_on_HSE06's_mesh_eV": {"HSE06": 0.96, "r2SCAN": 0.39}, "run_times": ["r²SCAN relaxation of the crystal, in VASP, 2 runs (2 atoms): 58 to 215 s each on 16 vCPUs (AMD EPYC).", "r²SCAN relaxations along the path, in VASP (2 atoms): 1,193 s on 16 vCPUs (AMD EPYC).", "r²SCAN single point at the peak, and a trial of moments, in VASP (2 atoms): 261 s on 16 vCPUs (AMD EPYC).", "HSE06 single point at the peak, in VASP (2 atoms): 117 s on 32 vCPUs (Intel Xeon).", "r²SCAN single point at the peak, in VASP (2 atoms): 13 s on 16 vCPUs (AMD EPYC).", "r²SCAN phonons and stiffness of the unstrained crystal, in VASP (32 atoms): 1,911 s on 32 vCPUs (AMD EPYC).", "r²SCAN phonons and stiffness of the strained crystal, in VASP (32 atoms): 2,582 s on 32 vCPUs (AMD EPYC).", "PBEsol relaxation of the crystal, in VASP (2 atoms): 34 s on 16 vCPUs (Intel Xeon).", "PBEsol relaxations along the path, in VASP (2 atoms): 389 s on 16 vCPUs (AMD EPYC).", "RPBE relaxation of the crystal, in VASP (2 atoms): 24 s on 16 vCPUs (AMD EPYC).", "RPBE relaxations along the path, in VASP (2 atoms): 273 s on 16 vCPUs (AMD EPYC)."]}